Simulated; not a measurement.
{"step": "HfH(NH2)(Cp)* → HfH(Cp)* + NH2*", "abbreviations": {"Cp": "cyclopentadienyl, C5H5"}, "face": "HfN(100)", "method": "r²SCAN+rVV10 single points in two plane-wave PAW programs, our DFT code and VASP 6.6.1 (at 600 eV, mostly on its GW or hard potentials, with real-space projectors and from a rough start in RPBE), on a saddle and the minima on its two sides, as rev-vdW-DF2 made them from a learned potential's path. They share the slab of 80 atoms, the k-mesh and the smearing. Both values are without spin, so that they can be compared. rev-vdW-DF2 found no moment at the saddle, though r²SCAN may have a lower, magnetic state. The minima needn't be the lowest states of the reactants and products, and a star marks what is adsorbed. This tests the programs, and says nothing of the functional's own error.", "bonded": {"before": "Hf to 4 Hf and 1 N; H to 1 Hf; N to 1 Hf", "top": "Hf to 4 Hf and 1 N; C to 1 Hf; H to 1 Hf; N to 2 Hf", "after": "Hf to 4 Hf and 1 N; C to 1 Hf; H to 1 Hf; N to 2 Hf"}, "top_above_the_minimum_before_it_eV": {"our DFT code": 1.296, "VASP": 1.312, "difference": "0.016 eV, 1.2% of their mean size"}, "top_above_the_minimum_after_it_eV": {"our DFT code": 0.397, "VASP": 0.391, "difference": "0.006 eV, 1.5% of their mean size"}, "run_times": ["r²SCAN+rVV10 single point on a slab in our DFT code, with a search for lower electronic states, 3 runs (95 atoms): 249 to 401 s each on 16 vCPUs (AMD EPYC, Intel Xeon)."]}